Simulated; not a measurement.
{"formula": "ThNAt", "space_group": "P4/nmm", "property": "effective masses", "method": {"name": "r²SCAN+rVV10 without spin–orbit coupling or phonons, as the bare bands' conductivity masses, averaged over each edge's carriers at 300 K", "program": "The DFT code and BoltzTraP2 26.3.1", "known_error": "We have no test on the bands of thorium, whose masses depend strongly on the functional."}, "notes": ["A carrier's mass is the harmonic mean over directions.", "The distance to the next band is the least at one k-point, among the states within 0.1 eV of the edge.", "Spin–orbit coupling splits a degenerate valence top, and can make the holes' density-of-states mass lighter.", "In reality an actinide's 5f bands are much changed by spin–orbit coupling and by correlation, which are left out, so the figures for any edge that is made of them are only a rough guide.", "The remaining notes are on the crystal's structure and ground state.", "Nearly all the compounds of At from which the hull is built are copies of like elements' compounds, so a missing competing phase is likelier than usual.", "Spin–orbit coupling, left out unless a result names it, is strong in At. In our r²SCAN tests it raised four astatides' formation energies by 0.2 eV per At atom, lowered KAtF₄'s by as much, and narrowed the astatides' gaps by up to 0.9 eV.", "The gap in r²SCAN+rVV10 is typically 20 to 30% too narrow, by our tests.", "With spin–orbit coupling a gap in r²SCAN+rVV10 is usually too narrow, so it needn't be nearer the real one than the gap without."], "values": {"electron_mass_mₑ": 0.87, "electron_masses_by_direction_mₑ": {"in the ab plane": 0.59, "along c": 14}, "electron_density_of_states_mass_mₑ": 1.3, "effective_density_of_conduction_states_at_300_K_per_cm3": 3.5e+19, "conduction_bottom_at": "Γ", "distance_to_the_next_conduction_band_eV": 0.37, "hole_mass_mₑ": 0.75, "hole_masses_by_direction_mₑ": {"in the ab plane": 0.67, "along c": 1.0}, "hole_density_of_states_mass_mₑ": 1.5, "effective_density_of_valence_states_at_300_K_per_cm3": 4.5e+19, "valence_top_at": "Γ", "distance_to_the_next_valence_band_eV": 0.0}, "structure": {"origin_choice": 2, "cell": {"a": 4.134, "c": 9.618}, "sites": [["Th", "2c", 0.25, 0.25, 0.1169], ["N", "2a", 0.75, 0.25, 0], ["At", "2c", 0.25, 0.25, 0.6655]], "relaxed_in": "r²SCAN+rVV10", "starting_structure": "a guess, made by putting other elements into another crystal's structure, with its cell estimated from like compounds, by learned potentials and a fit to DFT's volumes"}, "ground_state": {"method": "r²SCAN+rVV10", "program": "dft", "energy_above_hull_meV_per_atom": 0, "magnetic_order": "none"}, "notes_on_the_results": {"notes": ["Two bands meet at the valence top, to within 5 meV."]}, "run_times": {"this_property": ["r²SCAN+rVV10 single point with band energies, 2 runs (6 atoms, 64 k-points): 19 s (bands at 40 k-points) and 31 s (bands at 136 k-points) on 4 vCPUs (Intel Xeon).", "r²SCAN+rVV10 single point with band energies, 4 runs (6 atoms, 64 k-points): from 7 s (bands at 180 k-points) to 18 s (bands at 320 k-points) on 16 vCPUs (Intel Xeon), summing to 47 s.", "BoltzTraP2, band interpolation and Boltzmann transport (6 atoms, 6 bands, 508 irreducible k-points): 12 s on 4 vCPUs (AMD EPYC).", "Together these used 17 vCPU-minutes."]}}